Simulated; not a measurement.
{"series": "Guests between the atoms in InAlP2 (P-4m2)", "what_changes": "the guest", "about": "These values are gathered from the members' own records, and the series may have further members that aren't given here. A pair of members is compared in the methods that have both. The methods disagree on it if two put it in opposite orders, each by more than any stated margin, and it's otherwise too close to tell if one is within that margin. Signs are counted likewise. A percentage is null where the mean size is within the margin. Agreement between methods doesn't show that they're right.", "quantities": [{"quantity": "the donor level, at which it stops being positive, in eV below the conduction-band bottom", "methods_and_checks": ["Each member is one guest atom in a supercell at one k-point, corrected for the cell's size, and usually by a larger cell in r²SCAN, which in narrow gaps has four. With VASP its structures were searched for in PBEsol and relaxed in r²SCAN, with rVV10 where that is named. The hybrids HSE06 and DD-RSH-CAM, in our DFT code, start mainly from those and from each other's, and r²SCAN's levels are set against HSE06's band edges, so the three aren't independent. Spin–orbit coupling is left out. Where an element has several sites, members may be on different ones. A value that isn't settled is left out, and the members' own records have further doubts. On 104 measured levels r²SCAN was 14% of the gap off on average, which passed our mark. It missed on 3d metals on a site and in Ge. On 105 measured levels HSE06 was 13% of the gap off on average, which passed our mark. It missed on 3d metals on a site, on interstitials and in Ge. On 98 measured levels DD-RSH-CAM was 16% of the gap off on average, which passed our mark. It missed on 3d metals on a site, on interstitials, in Ge, on single acceptors, on interstitial hydrogen and on 3d metals. The tests of the method as it's run here weren't blind: the calculation, and our rules for which values count, were refined after results on those cases had been seen, though nothing was fitted to them. In earlier blind tests against measurement, all three passed our mark on hydrogen and missed it on single donors, and r²SCAN passed it on 3d metals and missed it on single acceptors. A level in the gap is never negative, so the tally of signs says nothing here."], "members": [{"member": "H", "note": "It is (+1/−1) in each method.", "r²SCAN": 1.01, "HSE06": 1.01, "DD-RSH-CAM": 1.04}, {"member": "Li", "note": "A hydrogen-like model gives it in each method.", "r²SCAN": 0.05, "HSE06": 0.05, "DD-RSH-CAM": 0.05}, {"member": "B", "r²SCAN": 0.81, "HSE06": 0.78, "DD-RSH-CAM": 0.81}, {"member": "C", "r²SCAN": 1.21, "HSE06": 1.11, "DD-RSH-CAM": 1.16}, {"member": "N", "r²SCAN": 1.84, "HSE06": 1.93, "DD-RSH-CAM": 1.85}, {"member": "O", "note": "None was found in HSE06 and DD-RSH-CAM. None is counted, though there may be one, in r²SCAN."}, {"member": "F", "note": "It is (+1/−1) in each method.", "r²SCAN": 1.9, "HSE06": 1.83, "DD-RSH-CAM": 1.85}, {"member": "Na", "note": "A hydrogen-like model gives it in each method.", "r²SCAN": 0.05, "HSE06": 0.05, "DD-RSH-CAM": 0.05}, {"member": "Mg", "note": "It is (+2/0) in each method. At a charge of 0 it has taken one In's site in r²SCAN, so the atom without a site is the host's.", "r²SCAN": 0.31, "HSE06": 0.3, "DD-RSH-CAM": 0.33}, {"member": "Si", "note": "It is (+2/0) in each method. It was also given starting structures that our other runs suggested, which other members may have lacked. At a charge of +4 it has taken one Al's site in r²SCAN, so the atom without a site is the host's. At a charge of −2 it has taken one P's site in r²SCAN, so the atom without a site is the host's.", "r²SCAN": 1.09, "HSE06": 1.1, "DD-RSH-CAM": 1.09}, {"member": "Cl", "r²SCAN": 1.03, "HSE06": 0.99, "DD-RSH-CAM": 1.04}, {"member": "Ar", "note": "It is (+2/0) in each method. Its charges are probably the host's.", "r²SCAN": 1.7, "HSE06": 1.72, "DD-RSH-CAM": 1.76}, {"member": "K", "note": "None is counted, though there may be one, in each method."}, {"member": "Ti", "note": "It isn't settled in DD-RSH-CAM.", "r²SCAN": 0.11, "HSE06": 0.05}, {"member": "Cr", "note": "A spread carrier makes it less sure in HSE06. It isn't settled in r²SCAN and DD-RSH-CAM.", "HSE06": 0.03}, {"member": "Mn", "note": "It isn't settled in DD-RSH-CAM.", "r²SCAN": 0.31, "HSE06": 0.11}, {"member": "Fe", "note": "It isn't settled in DD-RSH-CAM.", "r²SCAN": 0.71, "HSE06": 0.32}, {"member": "Co", "note": "It isn't settled in DD-RSH-CAM.", "r²SCAN": 0.73, "HSE06": 0.37}, {"member": "Ni", "note": "It isn't settled in DD-RSH-CAM.", "r²SCAN": 1.57, "HSE06": 1.22}, {"member": "Cu", "note": "A hydrogen-like model gives it in each method.", "r²SCAN": 0.05, "HSE06": 0.05, "DD-RSH-CAM": 0.05}, {"member": "Zn", "note": "A spread carrier makes it less sure in HSE06. It isn't settled in DD-RSH-CAM.", "r²SCAN": 0.44, "HSE06": 0.31}, {"member": "As", "note": "It was also given starting structures that our other runs suggested, which other members may have lacked. At a charge of +3, +1 and −1 it has taken one P's site in r²SCAN, so the atom without a site is the host's.", "r²SCAN": 1.02, "HSE06": 0.95, "DD-RSH-CAM": 1.0}, {"member": "Mo", "r²SCAN": 1.11, "HSE06": 1.08, "DD-RSH-CAM": 1.07}, {"member": "Ru", "r²SCAN": 1.16, "HSE06": 1.21, "DD-RSH-CAM": 1.36}, {"member": "Pd", "r²SCAN": 2.05, "HSE06": 2.16, "DD-RSH-CAM": 2.23}, {"member": "Ag", "note": "It is (+1/−1) in each method.", "r²SCAN": 0.12, "HSE06": 0.1, "DD-RSH-CAM": 0.1}, {"member": "Ta", "r²SCAN": 0.57, "HSE06": 0.52, "DD-RSH-CAM": 0.55}, {"member": "W", "r²SCAN": 1.02, "HSE06": 0.98, "DD-RSH-CAM": 1.01}, {"member": "Pt", "r²SCAN": 1.72, "HSE06": 1.79, "DD-RSH-CAM": 1.84}, {"member": "Au", "note": "It isn't settled in r²SCAN.", "HSE06": 0.62, "DD-RSH-CAM": 0.66}], "agreement": {"margin": 0.05, "all methods": {"on_each_member's_sign": {"agree": 23, "disagree": 0, "too_close_to_tell": 4}, "on_each_pair's_order": {"agree": 307, "disagree": 3, "too_close_to_tell": 35}}, "r²SCAN against HSE06": {"on_each_member's_sign": {"agree": 22, "disagree": 0, "too_close_to_tell": 4}, "on_each_pair's_order": {"agree": 292, "disagree": 3, "too_close_to_tell": 30}, "mean_difference": 0.0615, "mean_absolute_difference_as_percent_of_the_mean_size": 10.4, "mean_absolute_difference_in_changes_between_members_as_percent_of_their_mean_size": 17.6}, "DD-RSH-CAM against HSE06": {"on_each_member's_sign": {"agree": 18, "disagree": 0, "too_close_to_tell": 3}, "on_each_pair's_order": {"agree": 188, "disagree": 0, "too_close_to_tell": 22}, "mean_difference": 0.0271, "mean_absolute_difference_as_percent_of_the_mean_size": 3.8, "mean_absolute_difference_in_changes_between_members_as_percent_of_their_mean_size": 5.8}}}, {"quantity": "the acceptor level, at which it turns negative, in eV above the valence-band top", "methods_and_checks": ["Each member is one guest atom in a supercell at one k-point, corrected for the cell's size, and usually by a larger cell in r²SCAN, which in narrow gaps has four. With VASP its structures were searched for in PBEsol and relaxed in r²SCAN, with rVV10 where that is named. The hybrids HSE06 and DD-RSH-CAM, in our DFT code, start mainly from those and from each other's, and r²SCAN's levels are set against HSE06's band edges, so the three aren't independent. Spin–orbit coupling is left out. Where an element has several sites, members may be on different ones. A value that isn't settled is left out, and the members' own records have further doubts. On 104 measured levels r²SCAN was 14% of the gap off on average, which passed our mark. It missed on 3d metals on a site and in Ge. On 105 measured levels HSE06 was 13% of the gap off on average, which passed our mark. It missed on 3d metals on a site, on interstitials and in Ge. On 98 measured levels DD-RSH-CAM was 16% of the gap off on average, which passed our mark. It missed on 3d metals on a site, on interstitials, in Ge, on single acceptors, on interstitial hydrogen and on 3d metals. The tests of the method as it's run here weren't blind: the calculation, and our rules for which values count, were refined after results on those cases had been seen, though nothing was fitted to them. In earlier blind tests against measurement, all three passed our mark on hydrogen and missed it on single donors, and r²SCAN passed it on 3d metals and missed it on single acceptors. A level in the gap is never negative, so the tally of signs says nothing here."], "members": [{"member": "H", "note": "It is (+1/−1) in each method.", "r²SCAN": 1.25, "HSE06": 1.26, "DD-RSH-CAM": 1.33}, {"member": "Li", "note": "None was found in each method."}, {"member": "B", "r²SCAN": 1.78, "HSE06": 1.67, "DD-RSH-CAM": 1.74}, {"member": "C", "r²SCAN": 1.45, "HSE06": 1.4, "DD-RSH-CAM": 1.53}, {"member": "N", "r²SCAN": 1.06, "HSE06": 1.01, "DD-RSH-CAM": 1.1}, {"member": "O", "note": "It is (0/−2) in each method.", "r²SCAN": 1.68, "HSE06": 1.75, "DD-RSH-CAM": 1.83}, {"member": "F", "note": "It is (+1/−1) in each method.", "r²SCAN": 0.37, "HSE06": 0.43, "DD-RSH-CAM": 0.52}, {"member": "Na", "note": "None was found in each method."}, {"member": "Mg", "note": "None is counted, though there may be one, in each method. At a charge of 0 it has taken one In's site in r²SCAN, so the atom without a site is the host's."}, {"member": "Si", "note": "It is (0/−2) in each method. It was also given starting structures that our other runs suggested, which other members may have lacked. At a charge of +4 it has taken one Al's site in r²SCAN, so the atom without a site is the host's. At a charge of −2 it has taken one P's site in r²SCAN, so the atom without a site is the host's.", "r²SCAN": 2.0, "HSE06": 2.01, "DD-RSH-CAM": 2.1}, {"member": "Cl", "r²SCAN": 1.44, "HSE06": 1.36, "DD-RSH-CAM": 1.43}, {"member": "Ar", "note": "None was found in DD-RSH-CAM. None is counted, though there may be one, in r²SCAN and HSE06. Its charges are probably the host's."}, {"member": "K", "note": "None is counted, though there may be one, in each method."}, {"member": "Ti", "note": "None was found in HSE06. None is counted, though there may be one, in DD-RSH-CAM.", "r²SCAN": 2.18}, {"member": "Cr", "note": "None is counted, though there may be one, in each method."}, {"member": "Mn", "note": "None was found in r²SCAN and HSE06. It isn't settled in DD-RSH-CAM."}, {"member": "Fe", "note": "None was found in r²SCAN and HSE06. It isn't settled in DD-RSH-CAM."}, {"member": "Co", "note": "None was found in HSE06. It isn't settled in DD-RSH-CAM.", "r²SCAN": 1.88}, {"member": "Ni", "note": "None is counted, though there may be one, in each method."}, {"member": "Cu", "note": "None was found in each method."}, {"member": "Zn", "note": "None is counted, though there may be one, in r²SCAN and HSE06. It isn't settled in DD-RSH-CAM."}, {"member": "As", "note": "It was also given starting structures that our other runs suggested, which other members may have lacked. At a charge of +3, +1 and −1 it has taken one P's site in r²SCAN, so the atom without a site is the host's.", "r²SCAN": 1.4, "HSE06": 1.35, "DD-RSH-CAM": 1.44}, {"member": "Mo", "note": "None was found in each method."}, {"member": "Ru", "note": "It is (0/−2) in DD-RSH-CAM.", "r²SCAN": 1.8, "HSE06": 1.91, "DD-RSH-CAM": 2.24}, {"member": "Pd", "note": "None is counted, though there may be one, in each method."}, {"member": "Ag", "note": "It is (+1/−1) in each method.", "r²SCAN": 2.14, "HSE06": 2.17, "DD-RSH-CAM": 2.28}, {"member": "Ta", "r²SCAN": 2.18, "HSE06": 2.22, "DD-RSH-CAM": 2.27}, {"member": "W", "note": "None was found in each method."}, {"member": "Pt", "note": "None was found in each method."}, {"member": "Au", "note": "It isn't settled in r²SCAN.", "HSE06": 1.72, "DD-RSH-CAM": 1.79}], "agreement": {"margin": 0.05, "all methods": {"on_each_member's_sign": {"agree": 13, "disagree": 0}, "on_each_pair's_order": {"agree": 67, "disagree": 2, "too_close_to_tell": 9}}, "HSE06 against r²SCAN": {"on_each_member's_sign": {"agree": 12, "disagree": 0}, "on_each_pair's_order": {"agree": 60, "disagree": 1, "too_close_to_tell": 5}, "mean_difference": -0.000833, "mean_absolute_difference_as_percent_of_the_mean_size": 3.6, "mean_absolute_difference_in_changes_between_members_as_percent_of_their_mean_size": 13.7}, "DD-RSH-CAM against r²SCAN": {"on_each_member's_sign": {"agree": 12, "disagree": 0}, "on_each_pair's_order": {"agree": 57, "disagree": 2, "too_close_to_tell": 7}, "mean_difference": 0.105, "mean_absolute_difference_as_percent_of_the_mean_size": 7.3, "mean_absolute_difference_in_changes_between_members_as_percent_of_their_mean_size": 21.1}}}, {"quantity": "formation energy from the elements at 0 K, with the Fermi level in mid-gap, in eV", "methods_and_checks": ["The guest comes from its element at 0 K, and any atom that it replaces returns to its own, so no compound limits their chemical potentials. The Fermi level is in the middle of HSE06's gap, and each method has its own lowest charge there. The elements have r²SCAN's structures and magnetic orders in each method, but for weak moments and moves worth under 0.05 eV, and any change that r²SCAN found in a larger supercell is added in each. Unless it's noted otherwise, the r²SCAN and rev-vdW-DF2 values are VASP's, shifted by our DFT code's difference from it on single points in r²SCAN. The HSE06 value comes from the same code and supercells as its levels, with no dispersion forces. The rev-vdW-DF2 value comes from single points in VASP on r²SCAN's structures and spins, at each charge within 0.5 eV of the lowest in r²SCAN. HSE06's and rev-vdW-DF2's formation energies haven't been checked against measurements."], "members": [{"member": "H", "r²SCAN": 1.27, "HSE06": 1.26, "rev-vdW-DF2": 1.32}, {"member": "Li", "r²SCAN": -0.54, "HSE06": -0.52, "rev-vdW-DF2": -0.43}, {"member": "B", "r²SCAN": 3.63, "HSE06": 3.68, "rev-vdW-DF2": 3.52}, {"member": "C", "note": "The charge in mid-gap is 0 in r²SCAN, +1 in HSE06, +1 in rev-vdW-DF2.", "r²SCAN": 4.26, "HSE06": 4.45, "rev-vdW-DF2": 4.29}, {"member": "N", "r²SCAN": 1.68, "HSE06": 1.89, "rev-vdW-DF2": 1.53}, {"member": "O", "r²SCAN": -2.16, "HSE06": -2.04, "rev-vdW-DF2": -2.11}, {"member": "F", "r²SCAN": -2.95, "HSE06": -2.72, "rev-vdW-DF2": -2.96}, {"member": "Na", "r²SCAN": 0.6, "HSE06": 0.75, "rev-vdW-DF2": 0.76}, {"member": "Mg", "note": "At a charge of 0 it has taken one In's site in r²SCAN, so the atom without a site is the host's.", "r²SCAN": 1.01, "HSE06": 1.07, "rev-vdW-DF2": 1.19}, {"member": "Si", "note": "It was also given starting structures that our other runs suggested, which other members may have lacked. At a charge of +4 it has taken one Al's site in r²SCAN, so the atom without a site is the host's. At a charge of −2 it has taken one P's site in r²SCAN, so the atom without a site is the host's.", "r²SCAN": 3.8, "HSE06": 3.77, "rev-vdW-DF2": 3.5}, {"member": "Cl", "r²SCAN": 1.45, "HSE06": 1.58, "rev-vdW-DF2": 1.25}, {"member": "Ar", "note": "Its charges are probably the host's.", "r²SCAN": 4.71, "HSE06": 4.77, "rev-vdW-DF2": 4.32}, {"member": "K", "r²SCAN": 2.66, "HSE06": 2.83, "rev-vdW-DF2": 2.49}, {"member": "Ti", "note": "HSE06's value rests on elemental Ti, and a hybrid is poorly suited to a metal with partly filled d bands.", "r²SCAN": 1.49, "HSE06": 1.29, "rev-vdW-DF2": 1.8}, {"member": "Cr", "note": "HSE06's value rests on elemental Cr, and a hybrid is poorly suited to a magnetic metal.", "r²SCAN": 1.45, "HSE06": 1.12, "rev-vdW-DF2": 1.95}, {"member": "Mn", "note": "The charge in mid-gap is +2 in r²SCAN, +2 in HSE06, +1 in rev-vdW-DF2. HSE06's value rests on elemental Mn, and a hybrid is poorly suited to a magnetic metal.", "r²SCAN": 1.21, "HSE06": 0.78, "rev-vdW-DF2": 1.85}, {"member": "Fe", "note": "HSE06's value rests on elemental Fe, and a hybrid is poorly suited to a magnetic metal.", "r²SCAN": 2.0, "HSE06": 1.54, "rev-vdW-DF2": 2.22}, {"member": "Co", "note": "The charge in mid-gap is +1 in r²SCAN, +1 in HSE06, 0 in rev-vdW-DF2. HSE06's value rests on elemental Co, and a hybrid is poorly suited to a magnetic metal.", "r²SCAN": 1.68, "HSE06": 1.04, "rev-vdW-DF2": 1.99}, {"member": "Ni", "note": "HSE06's value rests on elemental Ni, and a hybrid is poorly suited to a magnetic metal.", "r²SCAN": 1.08, "HSE06": 0.87, "rev-vdW-DF2": 1.02}, {"member": "Cu", "r²SCAN": 1.12, "HSE06": 0.93, "rev-vdW-DF2": 1.19}, {"member": "Zn", "r²SCAN": 1.89, "HSE06": 1.87, "rev-vdW-DF2": 2.02}, {"member": "As", "note": "It was also given starting structures that our other runs suggested, which other members may have lacked. At a charge of +3, +1 and −1 it has taken one P's site in r²SCAN, so the atom without a site is the host's.", "r²SCAN": 3.18, "HSE06": 3.1, "rev-vdW-DF2": 3.04}, {"member": "Mo", "note": "The charge in mid-gap is +1 in r²SCAN, +1 in HSE06, 0 in rev-vdW-DF2. HSE06's value rests on elemental Mo, and a hybrid is poorly suited to a metal with partly filled d bands.", "r²SCAN": 3.51, "HSE06": 3.37, "rev-vdW-DF2": 3.47}, {"member": "Ru", "note": "The charge in mid-gap is 0 in r²SCAN, 0 in HSE06, +1 in rev-vdW-DF2. HSE06's value rests on elemental Ru, and a hybrid is poorly suited to a metal with partly filled d bands.", "r²SCAN": 2.71, "HSE06": 2.3, "rev-vdW-DF2": 2.88}, {"member": "Pd", "note": "HSE06's value rests on elemental Pd, and a hybrid is poorly suited to a metal with partly filled d bands.", "r²SCAN": 0.72, "HSE06": 0.33, "rev-vdW-DF2": 0.69}, {"member": "Ag", "r²SCAN": 1.78, "HSE06": 1.7, "rev-vdW-DF2": 1.75}, {"member": "Ta", "note": "The charge in mid-gap is +1 in r²SCAN, +2 in HSE06, +1 in rev-vdW-DF2. HSE06's value rests on elemental Ta, and a hybrid is poorly suited to a metal with partly filled d bands.", "r²SCAN": 3.85, "HSE06": 3.79, "rev-vdW-DF2": 3.9}, {"member": "W", "note": "The charge in mid-gap is +1 in r²SCAN, +1 in HSE06, 0 in rev-vdW-DF2. HSE06's value rests on elemental W, and a hybrid is poorly suited to a metal with partly filled d bands.", "r²SCAN": 4.79, "HSE06": 4.77, "rev-vdW-DF2": 4.71}, {"member": "Pt", "note": "HSE06's value rests on elemental Pt, and a hybrid is poorly suited to a metal with partly filled d bands.", "r²SCAN": 1.26, "HSE06": 1.0, "rev-vdW-DF2": 1.37}, {"member": "Au", "HSE06": 2.19}], "agreement": {"margin": 0.1, "all methods": {"on_each_member's_sign": {"agree": 29, "disagree": 0}, "on_each_pair's_order": {"agree": 351, "disagree": 26, "too_close_to_tell": 29}}, "r²SCAN against HSE06": {"on_each_member's_sign": {"agree": 29, "disagree": 0}, "on_each_pair's_order": {"agree": 369, "disagree": 10, "too_close_to_tell": 27}, "mean_difference": 0.0886, "mean_absolute_difference_as_percent_of_the_mean_size": 8.8, "mean_absolute_difference_in_changes_between_members_as_percent_of_their_mean_size": 13.0}, "rev-vdW-DF2 against HSE06": {"on_each_member's_sign": {"agree": 29, "disagree": 0}, "on_each_pair's_order": {"agree": 352, "disagree": 24, "too_close_to_tell": 30}, "mean_difference": 0.136, "mean_absolute_difference_as_percent_of_the_mean_size": 14.6, "mean_absolute_difference_in_changes_between_members_as_percent_of_their_mean_size": 22.4}}}, {"quantity": "its charge with the Fermi level in mid-gap", "methods_and_checks": ["Each member is one guest atom in a supercell at one k-point, corrected for the cell's size, and usually by a larger cell in r²SCAN, which in narrow gaps has four. With VASP its structures were searched for in PBEsol and relaxed in r²SCAN, with rVV10 where that is named. The hybrids HSE06 and DD-RSH-CAM, in our DFT code, start mainly from those and from each other's, and r²SCAN's levels are set against HSE06's band edges, so the three aren't independent. Spin–orbit coupling is left out. Where an element has several sites, members may be on different ones. A value that isn't settled is left out, and the members' own records have further doubts. On 104 measured levels r²SCAN was 14% of the gap off on average, which passed our mark. It missed on 3d metals on a site and in Ge. On 105 measured levels HSE06 was 13% of the gap off on average, which passed our mark. It missed on 3d metals on a site, on interstitials and in Ge. On 98 measured levels DD-RSH-CAM was 16% of the gap off on average, which passed our mark. It missed on 3d metals on a site, on interstitials, in Ge, on single acceptors, on interstitial hydrogen and on 3d metals. The tests of the method as it's run here weren't blind: the calculation, and our rules for which values count, were refined after results on those cases had been seen, though nothing was fitted to them. In earlier blind tests against measurement, all three passed our mark on hydrogen and missed it on single donors, and r²SCAN passed it on 3d metals and missed it on single acceptors. In the tallies, a charge of 0 or two equal charges count as too close to tell."], "members": [{"member": "H", "r²SCAN": 1.0, "HSE06": 1.0, "DD-RSH-CAM": 1.0}, {"member": "Li", "r²SCAN": 1.0, "HSE06": 1.0, "DD-RSH-CAM": 1.0}, {"member": "B", "r²SCAN": 1.0, "HSE06": 1.0, "DD-RSH-CAM": 1.0}, {"member": "C", "r²SCAN": 0.0, "HSE06": 1.0, "DD-RSH-CAM": 1.0}, {"member": "N", "r²SCAN": -1.0, "HSE06": -1.0, "DD-RSH-CAM": -1.0}, {"member": "O", "r²SCAN": 0.0, "HSE06": 0.0, "DD-RSH-CAM": 0.0}, {"member": "F", "r²SCAN": -1.0, "HSE06": -1.0, "DD-RSH-CAM": -1.0}, {"member": "Na", "r²SCAN": 1.0, "HSE06": 1.0, "DD-RSH-CAM": 1.0}, {"member": "Mg", "note": "At a charge of 0 it has taken one In's site in r²SCAN, so the atom without a site is the host's.", "r²SCAN": 2.0, "HSE06": 2.0, "DD-RSH-CAM": 2.0}, {"member": "Si", "note": "It was also given starting structures that our other runs suggested, which other members may have lacked. At a charge of +4 it has taken one Al's site in r²SCAN, so the atom without a site is the host's. At a charge of −2 it has taken one P's site in r²SCAN, so the atom without a site is the host's.", "r²SCAN": 2.0, "HSE06": 2.0, "DD-RSH-CAM": 2.0}, {"member": "Cl", "r²SCAN": 1.0, "HSE06": 1.0, "DD-RSH-CAM": 1.0}, {"member": "Ar", "note": "Its charges are probably the host's.", "r²SCAN": 0.0, "HSE06": 0.0, "DD-RSH-CAM": 0.0}, {"member": "K", "r²SCAN": 1.0, "HSE06": 1.0, "DD-RSH-CAM": 1.0}, {"member": "Ti", "r²SCAN": 1.0, "HSE06": 1.0}, {"member": "Cr", "r²SCAN": 1.0, "HSE06": 1.0}, {"member": "Mn", "r²SCAN": 2.0, "HSE06": 2.0}, {"member": "Fe", "r²SCAN": 1.0, "HSE06": 1.0}, {"member": "Co", "r²SCAN": 1.0, "HSE06": 1.0}, {"member": "Ni", "r²SCAN": 0.0, "HSE06": 0.0}, {"member": "Cu", "r²SCAN": 1.0, "HSE06": 1.0, "DD-RSH-CAM": 1.0}, {"member": "Zn", "r²SCAN": 2.0, "HSE06": 2.0}, {"member": "As", "note": "It was also given starting structures that our other runs suggested, which other members may have lacked. At a charge of +3, +1 and −1 it has taken one P's site in r²SCAN, so the atom without a site is the host's.", "r²SCAN": 1.0, "HSE06": 1.0, "DD-RSH-CAM": 1.0}, {"member": "Mo", "r²SCAN": 1.0, "HSE06": 1.0, "DD-RSH-CAM": 1.0}, {"member": "Ru", "r²SCAN": 0.0, "HSE06": 0.0, "DD-RSH-CAM": 0.0}, {"member": "Pd", "r²SCAN": 0.0, "HSE06": 0.0, "DD-RSH-CAM": 0.0}, {"member": "Ag", "r²SCAN": 1.0, "HSE06": 1.0, "DD-RSH-CAM": 1.0}, {"member": "Ta", "r²SCAN": 1.0, "HSE06": 2.0, "DD-RSH-CAM": 2.0}, {"member": "W", "r²SCAN": 1.0, "HSE06": 1.0, "DD-RSH-CAM": 1.0}, {"member": "Pt", "r²SCAN": 0.0, "HSE06": 0.0, "DD-RSH-CAM": 0.0}, {"member": "Au", "HSE06": 1.0, "DD-RSH-CAM": 1.0}], "agreement": {"all methods": {"on_each_member's_sign": {"agree": 23, "disagree": 0, "too_close_to_tell": 7}, "on_each_pair's_order": {"agree": 249, "disagree": 0, "too_close_to_tell": 179}}, "r²SCAN against HSE06": {"on_each_member's_sign": {"agree": 22, "disagree": 0, "too_close_to_tell": 7}, "on_each_pair's_order": {"agree": 239, "disagree": 0, "too_close_to_tell": 167}, "mean_difference": -0.069, "mean_absolute_difference_as_percent_of_the_mean_size": 7.1, "mean_absolute_difference_in_changes_between_members_as_percent_of_their_mean_size": 15.8}, "DD-RSH-CAM against HSE06": {"on_each_member's_sign": {"agree": 18, "disagree": 0, "too_close_to_tell": 5}, "on_each_pair's_order": {"agree": 161, "disagree": 0, "too_close_to_tell": 92}, "mean_difference": 0.0, "mean_absolute_difference_as_percent_of_the_mean_size": 0.0, "mean_absolute_difference_in_changes_between_members_as_percent_of_their_mean_size": 0.0}}}, {"quantity": "the distance from the guest to its nearest atom at that charge, in Å", "methods_and_checks": ["It is VASP's, in the first supercell, after a search in PBEsol, and wasn't checked against measurement. Each functional relaxes from the last one's structure, and stops once it's predicted to gain under 8 meV more (16 in r²SCAN, after its first step), so distances may be a few hundredths of an Å off its own minimum, or still the last one's."], "members": [{"member": "H", "r²SCAN": 1.4}, {"member": "Li", "r²SCAN": 2.41}, {"member": "B", "r²SCAN": 1.87}, {"member": "C", "r²SCAN": 1.71}, {"member": "N", "r²SCAN": 1.72}, {"member": "O", "r²SCAN": 1.61}, {"member": "F", "r²SCAN": 1.98}, {"member": "Na", "r²SCAN": 2.57}, {"member": "Mg", "note": "At a charge of 0 it has taken one In's site in r²SCAN, so the atom without a site is the host's.", "r²SCAN": 2.43}, {"member": "Si", "note": "It was also given starting structures that our other runs suggested, which other members may have lacked. At a charge of +4 it has taken one Al's site in r²SCAN, so the atom without a site is the host's. At a charge of −2 it has taken one P's site in r²SCAN, so the atom without a site is the host's.", "r²SCAN": 2.35}, {"member": "Cl", "r²SCAN": 2.19}, {"member": "Ar", "note": "Its charges are probably the host's.", "r²SCAN": 2.57}, {"member": "K", "r²SCAN": 2.72}, {"member": "Ti", "r²SCAN": 2.63}, {"member": "Cr"}, {"member": "Mn", "r²SCAN": 2.41}, {"member": "Fe", "r²SCAN": 2.28}, {"member": "Co", "r²SCAN": 2.31}, {"member": "Ni", "r²SCAN": 2.27}, {"member": "Cu", "r²SCAN": 2.4}, {"member": "Zn", "r²SCAN": 2.4}, {"member": "As", "note": "It was also given starting structures that our other runs suggested, which other members may have lacked. At a charge of +3, +1 and −1 it has taken one P's site in r²SCAN, so the atom without a site is the host's."}, {"member": "Mo", "r²SCAN": 2.56}, {"member": "Ru", "r²SCAN": 2.47}, {"member": "Pd", "r²SCAN": 2.54}, {"member": "Ag", "r²SCAN": 2.57}, {"member": "Ta", "r²SCAN": 2.65}, {"member": "W", "r²SCAN": 2.57}, {"member": "Pt", "r²SCAN": 2.35}]}]}